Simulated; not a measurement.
{"material": "P6₃/mmc BN(0001) on Pnma GeS(100)", "family": "junctions of semiconductors and insulators", "design": {"substrate": "GeS", "film": "BN", "fit": 1}, "method": "One abrupt interface between two stoichiometric slabs in vacuum, at 0 K, with the film strained to the substrate. Indices are on the axes of each space group's standard setting. Each crystal was relaxed beforehand in r²SCAN+rVV10 in VASP. The learned potential PET-MAD ranked its faces and endings, and with D3 chose the arrangement, and but for magnetic metals and some other magnets set the film's thinning and inner displacements and each slab's far face, which DFT holds as they are. r²SCAN+rVV10 in our DFT code (PAW, 480 eV, dipole correction) relaxed up to 6 Å on each side of the interface, and the same atoms of each slab alone, for up to three pairs of endings. The values are those of the pair with the highest work of separation less the cost of its two cuts, which is the potential's less what the bare slabs gain in DFT. Band edges are those of the unstrained bulk crystals in HSE06, plus any spin–orbit shift from r²SCAN in VASP, lined up by the atoms' potentials in each slab's middle, and followed to the interface along any field there.", "check_against_measurements": {"summary": "The valence offsets were compared with published measurements on 103 pairs, whatever face was measured, and the conduction offsets on 40, many of them derived from measured gaps. They were 0.91 and 0.93 eV off (root mean square). Half of the valence offsets were within 0.38 eV, but 19 missed by over 1 eV, and the worst by 3.9 eV. Sorted afterwards, those with a face that is said to be made neutral by a partly filled plane, or with a warning of a field, did no better than predicting no change, and those with a gap of over 6 eV were about 1.2 eV off. The work and the dipole are unchecked. About a fifth of the library was added after this comparison: most of its magnets, ordered alloys and semimetals, every crystal of over 24 atoms, and those with Pr, Nd or a noble gas.", "properties": {"valence offset": {"bar": "missed, with a mean error in a change of 0.92 eV, against a bar of 0.35 and 1.76 for predicting no change", "least_change_taken_as_resolved": "0.95 eV"}, "conduction offset": {"bar": "missed, with a mean error in a change of 0.70 eV, against a bar of 0.35 and 1.42 for predicting no change", "least_change_taken_as_resolved": "0.95 eV"}}}, "warnings": ["Nothing tests how far the two crystals would react in time, or whether this interface could be grown. Other faces, endings or oxygen contents can give very different values."], "substrate": {"formula": "GeS", "space_group": "Pnma", "lattice_lengths_A": [10.519, 3.602, 4.409], "face": "(100)", "cells_in_the_ending": 1, "outer_planes_before_relaxing": "GeS, GeS at 2.5 Å", "on_the_relaxed_bare_face": "each element's outermost atom lies at a depth of 0.0 Å for Ge and 0.3 Å for S", "hse06_gap_eV": 1.69, "r2scan_rvv10_gap_without_spin_orbit_coupling_eV": 1.3, "spin_orbit_coupling_included": true, "bare_ionisation_energy_eV": 5.15, "bare_electron_affinity_eV": 3.47}, "film": {"formula": "BN", "space_group": "P6_3/mmc", "lattice_lengths_A": [2.502, 2.502, 6.471], "face": "(0001)", "cells_in_the_ending": 1, "outer_planes_before_relaxing": "BN, BN at 3.2 Å", "on_the_relaxed_bare_face": "each element's outermost atom lies at a depth of 0.0 Å for N and 0.0 Å for B", "note": "The lattice lengths are the unstrained crystal's, and the bare levels the strained film's.", "hse06_gap_eV": 5.52, "r2scan_rvv10_gap_without_spin_orbit_coupling_eV": 4.72, "spin_orbit_coupling_included": false, "bare_ionisation_energy_eV": 6.44, "bare_electron_affinity_eV": 0.92}, "fit": "6 cells of BN(0001) on 2 of GeS(100), with [1-100] along [001], in 31.8 Å² and 112 atoms; the film is strained by +1.7% and −4.0% in the plane and −0.2% along its normal", "values": {"valence_offset_eV": -1.57, "conduction_offset_eV": 2.26, "work_of_separation_J_per_m2": 0.35, "shortest_distance_across_A": 3.36, "interface_dipole_eV": -0.28, "alignment": "straddling (type I), with the lower conduction edge in GeS and the higher valence edge in GeS"}, "standard_errors": {}, "definitions": {"valence_offset_eV": "The film's valence edge less the substrate's.", "conduction_offset_eV": "The film's conduction edge less the substrate's.", "work_of_separation_J_per_m2": "The energy to part the interface into two relaxed slabs, with the film still strained.", "shortest_distance_across_A": "The shortest distance between an atom of the substrate and one of the film.", "interface_dipole_eV": "How far joining raises the film's levels against the substrate's, from where a common vacuum level puts them."}, "search": ["the learned potential PET-MAD, with D3's dispersion, relaxed 32 placings, and has a work of separation of 0.32 J/m² for this one", "GeS ends, before relaxing and in one cell of its face, in GeS, GeS at 2.5 Å", "BN ends, before relaxing and in one cell of its face, in BN, BN at 3.2 Å"], "other_endings": [], "bonding": "shortest distance across 3.36 Å (B–Ge, the film's atom first); contacts within 1.17 times their covalent radii and 0.7 Å of both atoms' shortest: none", "structure": {"cell_A": [[0.0, 4.409, 0.0], [-7.204, 0.0, 0.0], [0.0, 0.0, 57.6]], "symbols": "Ge S S Ge Ge S S Ge Ge S S Ge Ge S S Ge Ge S S Ge Ge S S Ge Ge S S Ge Ge S S Ge Ge S S Ge Ge S S Ge B N B N B N B N B N B N B N B N B N B N B N B N B N B N B N B N B N B N B N B N B N B N B N B N B N B N B N B N B N B N B N B N B N B N B N B N", "substrate_atoms": 40, "positions_from_the_learned_potential_A": [[-0.9, 2.65, 6.96], [-2.7, 4.25, 7.27], [-0.9, 2.06, 9.3], [-2.7, 0.46, 9.6], [-0.9, 3.83, 12.32], [-2.7, 2.24, 12.62], [-0.9, 0.03, 14.69], [-2.7, 1.63, 14.98], [-0.9, 2.78, 17.58], [-2.7, 4.38, 17.88], [-0.9, 2.17, 19.95], [-2.7, 0.58, 20.24], [-0.9, 3.83, 22.84], [-2.7, 2.24, 23.14], [-0.9, 0.03, 25.21], [-2.7, 1.63, 25.5], [-0.9, 2.66, 28.24], [-2.7, 4.28, 28.51], [-0.89, 2.05, 30.6], [-2.7, 0.44, 30.84], [-4.5, 2.65, 6.96], [-6.3, 4.25, 7.27], [-4.5, 2.06, 9.3], [-6.3, 0.46, 9.6], [-4.5, 3.83, 12.32], [-6.3, 2.24, 12.62], [-4.5, 0.03, 14.69], [-6.3, 1.63, 14.98], [-4.5, 2.78, 17.58], [-6.3, 4.38, 17.88], [-4.5, 2.17, 19.95], [-6.3, 0.58, 20.24], [-4.5, 3.83, 22.84], [-6.3, 2.24, 23.14], [-4.5, 0.03, 25.21], [-6.3, 1.63, 25.5], [-4.5, 2.66, 28.24], [-6.3, 4.28, 28.49], [-4.5, 2.05, 30.6], [-6.3, 0.42, 30.81], [-2.72, 3.43, 50.64], [-3.92, 2.68, 50.64], [-3.93, 2.73, 47.32], [-2.73, 3.48, 47.32], [-2.73, 3.46, 44.0], [-3.93, 2.71, 44.0], [-3.93, 2.71, 40.77], [-2.73, 3.47, 40.77], [-2.71, 3.44, 37.47], [-3.91, 2.69, 37.47], [-3.91, 2.7, 34.13], [-2.71, 3.45, 34.16], [-5.12, 3.43, 50.64], [-6.32, 2.68, 50.64], [-6.33, 2.73, 47.32], [-5.13, 3.48, 47.32], [-5.13, 3.46, 44.0], [-6.33, 2.71, 44.0], [-6.33, 2.71, 40.77], [-5.13, 3.47, 40.77], [-5.11, 3.44, 37.46], [-6.31, 2.69, 37.45], [-6.31, 2.7, 34.09], [-5.11, 3.45, 34.1], [-3.92, 1.22, 50.64], [-5.12, 0.47, 50.64], [-5.13, 0.52, 47.32], [-3.93, 1.27, 47.32], [-3.93, 1.26, 44.0], [-5.13, 0.5, 44.0], [-5.13, 0.51, 40.77], [-3.93, 1.26, 40.77], [-3.91, 1.24, 37.46], [-5.11, 0.48, 37.46], [-5.11, 0.5, 34.11], [-3.91, 1.25, 34.14], [-0.32, 3.43, 50.64], [-1.52, 2.68, 50.64], [-1.53, 2.73, 47.32], [-0.33, 3.48, 47.32], [-0.33, 3.46, 44.0], [-1.53, 2.71, 44.0], [-1.53, 2.71, 40.77], [-0.33, 3.47, 40.77], [-0.31, 3.44, 37.46], [-1.51, 2.69, 37.46], [-1.51, 2.7, 34.13], [-0.31, 3.45, 34.1], [-6.32, 1.22, 50.64], [-0.32, 0.47, 50.64], [-0.33, 0.52, 47.32], [-6.34, 1.27, 47.32], [-6.33, 1.26, 44.0], [-0.33, 0.5, 44.0], [-0.33, 0.51, 40.77], [-6.33, 1.26, 40.77], [-6.31, 1.24, 37.45], [-0.31, 0.48, 37.46], [-0.31, 0.5, 34.1], [-6.31, 1.25, 34.08], [-1.52, 1.22, 50.64], [-2.72, 0.47, 50.64], [-2.73, 0.52, 47.32], [-1.53, 1.27, 47.32], [-1.53, 1.26, 44.0], [-2.73, 0.5, 44.0], [-2.73, 0.51, 40.77], [-1.53, 1.26, 40.77], [-1.51, 1.23, 37.46], [-2.71, 0.48, 37.47], [-2.71, 0.49, 34.15], [-1.51, 1.25, 34.14]], "relaxed_positions_A": [[-0.9, 2.65, 6.96], [-2.7, 4.25, 7.27], [-0.9, 2.06, 9.3], [-2.7, 0.46, 9.6], [-0.9, 3.83, 12.32], [-2.7, 2.24, 12.62], [-0.9, 0.03, 14.69], [-2.7, 1.63, 14.98], [-0.9, 2.78, 17.58], [-2.7, 4.38, 17.88], [-0.9, 2.17, 19.95], [-2.7, 0.58, 20.24], [-0.9, 3.83, 22.84], [-2.7, 2.24, 23.14], [-0.9, 0.03, 25.21], [-2.7, 1.63, 25.5], [-0.89, 2.69, 28.21], [-2.69, 4.3, 28.48], [-0.89, 2.08, 30.56], [-2.69, 0.48, 30.81], [-4.5, 2.65, 6.96], [-6.3, 4.25, 7.27], [-4.5, 2.06, 9.3], [-6.3, 0.46, 9.6], [-4.5, 3.83, 12.32], [-6.3, 2.24, 12.62], [-4.5, 0.03, 14.69], [-6.3, 1.63, 14.98], [-4.5, 2.78, 17.58], [-6.3, 4.38, 17.88], [-4.5, 2.17, 19.95], [-6.3, 0.58, 20.24], [-4.5, 3.83, 22.84], [-6.3, 2.24, 23.14], [-4.5, 0.03, 25.21], [-6.3, 1.63, 25.5], [-4.49, 2.69, 28.21], [-6.3, 4.3, 28.47], [-4.5, 2.08, 30.56], [-6.3, 0.46, 30.81], [-2.71, 3.46, 50.56], [-3.91, 2.71, 50.56], [-3.92, 2.76, 47.24], [-2.72, 3.51, 47.24], [-2.71, 3.5, 43.92], [-3.92, 2.74, 43.92], [-3.91, 2.75, 40.69], [-2.71, 3.5, 40.69], [-2.71, 3.43, 37.43], [-3.91, 2.68, 37.43], [-3.91, 2.72, 34.15], [-2.71, 3.47, 34.19], [-5.11, 3.46, 50.56], [-6.31, 2.71, 50.56], [-6.32, 2.76, 47.24], [-5.12, 3.51, 47.24], [-5.12, 3.5, 43.92], [-6.32, 2.74, 43.92], [-6.32, 2.75, 40.69], [-5.12, 3.5, 40.69], [-5.11, 3.43, 37.42], [-6.31, 2.68, 37.41], [-6.32, 2.72, 34.1], [-5.11, 3.47, 34.12], [-3.91, 1.26, 50.56], [-5.11, 0.51, 50.56], [-5.12, 0.56, 47.24], [-3.92, 1.31, 47.24], [-3.92, 1.29, 43.92], [-5.12, 0.54, 43.92], [-5.12, 0.54, 40.69], [-3.91, 1.3, 40.69], [-3.91, 1.23, 37.43], [-5.11, 0.48, 37.42], [-5.11, 0.51, 34.12], [-3.91, 1.26, 34.16], [-0.3, 3.46, 50.56], [-1.5, 2.71, 50.56], [-1.52, 2.76, 47.24], [-0.32, 3.51, 47.24], [-0.31, 3.5, 43.92], [-1.51, 2.74, 43.92], [-1.51, 2.75, 40.69], [-0.31, 3.5, 40.69], [-0.31, 3.43, 37.42], [-1.51, 2.68, 37.43], [-1.51, 2.72, 34.15], [-0.31, 3.47, 34.12], [-6.31, 1.26, 50.56], [-0.3, 0.51, 50.56], [-0.32, 0.56, 47.24], [-6.32, 1.31, 47.24], [-6.32, 1.29, 43.92], [-0.31, 0.54, 43.92], [-0.31, 0.54, 40.69], [-6.32, 1.3, 40.69], [-6.31, 1.23, 37.41], [-0.31, 0.48, 37.42], [-0.31, 0.51, 34.12], [-6.31, 1.27, 34.09], [-1.5, 1.26, 50.56], [-2.71, 0.51, 50.56], [-2.72, 0.56, 47.24], [-1.52, 1.31, 47.24], [-1.51, 1.29, 43.92], [-2.71, 0.54, 43.92], [-2.71, 0.54, 40.69], [-1.51, 1.3, 40.69], [-1.51, 1.23, 37.43], [-2.71, 0.48, 37.44], [-2.71, 0.51, 34.17], [-1.51, 1.26, 34.16]], "largest_force_eV_per_A": 0.045}, "run_times": ["structure search with the learned potential PET-MAD and D3 (112 atoms): 344 s on 16 vCPUs (AMD EPYC).", "r²SCAN+rVV10 potentials and edges of a bulk crystal in our DFT code, 2 runs (4 to 8 atoms): 3 to 6 s each on 16 vCPUs (AMD EPYC, Intel Xeon).", "HSE06 band edges of a bulk crystal in our DFT code, 2 runs (4 to 8 atoms): 4 to 6 s each on 16 vCPUs (AMD EPYC).", "r²SCAN+rVV10 relaxation of a slab in our DFT code, 3 runs (40 to 112 atoms): 29 to 177 s each on 16 vCPUs (AMD EPYC).", "r²SCAN+rVV10 single point of a slab in our DFT code, 3 runs (40 to 112 atoms): 22 to 69 s each on 16 vCPUs (AMD EPYC)."]}